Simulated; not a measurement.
{"formula": "NaAu(NO3)4", "space_group": "P2_1/c", "property": "orbital make-up of the electronic states", "method": {"name": "r²SCAN, with Löwdin's projections of the states", "program": "our DFT code", "known_error": "In our tests on 61 crystals, our DFT code and VASP agreed within 0.05 eV on a centre and 1 point on a share nine times in ten, but another choice of orbitals often changes a share by 10 to 60% of itself, and typically moves a centre by 0.1 eV, or by 0.3 for an early metal's d and 0.7 for a metal's p."}, "notes": ["Our DFT code projects the states on free atoms' orbitals, made orthogonal by Löwdin's method, and our own script averages over energy, so counts and shares are approximate.", "A shell's centre is the mean energy of the middle 80% of its filled states, over all its element's atoms, and its marks are the means around their 10% and 90% points. Its count includes its share of the bonds, so a formally empty shell has one too.", "What a shell has below the lowest energy that is counted, as in the 2s bands of N, O and F, is left out, so its count can be short.", "Energies are from the valence-band top, and states are counted down to −12 eV. A shell may have gaps between its marks, so its centre is a mean and needn't be a level. Weight in a distant band can pull a mark far out, and the centre too.", "The shares of the highest filled and the lowest empty state are means over any states that are degenerate with them. Those within 0.3 eV can differ, since a flatter band nearby can outweigh that state.", "The rest of the states lies in shells that aren't named, such as most elements' outer s, or in no orbital, as between the atoms. Most metals' empty p shells aren't projected on, so their neighbours' counts and shares take in part of that weight.", "These states are calculated without spin–orbit coupling, which would split Au 5d.", "The remaining notes are on the crystal's structure and ground state.", "In our tests on compounds of Rh, Ir, Pd, Pt or Au with oxygen or a halogen, the gap in r²SCAN was typically 30 to 50% narrower than HSE06's, which may itself be too wide."], "structure": {"cell": {"a": 8.511, "b": 6.432, "c": 10.187, "beta": 120.55}, "sites": [["Na", "2a", 0, 0, 0], ["Au", "2d", 0.5, 0, 0.5], ["N", "4e", 0.1781, 0.247, 0.3249], ["N", "4e", 0.3168, 0.6295, 0.153], ["O", "4e", 0.0478, 0.1962, 0.705], ["O", "4e", 0.2023, 0.729, 0.1645], ["O", "4e", 0.2157, 0.2002, 0.9528], ["O", "4e", 0.2864, 0.1126, 0.3083], ["O", "4e", 0.326, 0.6759, 0.0287], ["O", "4e", 0.4177, 0.0014, 0.7413]], "relaxed_in": "r²SCAN", "starting_structure": "a guess, made by putting other elements into another crystal's structure, and relaxing or resizing it with learned potentials"}, "values": {"filled_shells": {"Au 5d": {"electrons_per_atom": 8.9, "centre_eV": -3.27, "lower_mark_eV": -6.6, "upper_mark_eV": -1.0}, "N 2p": {"electrons_per_atom": 1.8, "centre_eV": -7.6, "lower_mark_eV": -8.6, "upper_mark_eV": -6.6}, "O 2p": {"electrons_per_atom": 4.4, "centre_eV": -3.15, "lower_mark_eV": -8.3, "upper_mark_eV": -0.4}}, "shares_within_0.3_eV_of_the_valence_band_top_percent": {"O 2p": 92, "Au 5d": 6, "the rest": 2}, "shares_within_0.3_eV_of_the_conduction_band_bottom_percent": {"O 2p": 54, "Au 5d": 40, "N 2p": 1, "the rest": 5}, "shares_of_the_highest_filled_state_percent": {"O 2p": 86, "Au 5d": 10, "the rest": 4}, "shares_of_the_lowest_empty_state_percent": {"O 2p": 53, "Au 5d": 40, "N 2p": 1, "the rest": 6}}, "ground_state": {"method": "r²SCAN", "program": "our DFT code", "energy_above_hull_meV_per_atom": 0, "magnetic_order": "none"}, "run_times": {"this_property": ["Our DFT code, r²SCAN single point with density of states (36 atoms, 48 k-points, 441-point k-mesh for the density of states): 1.8 min on 16 vCPUs (Intel Xeon)."]}}